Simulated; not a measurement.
{"subject": "Diffusion of Th along the Σ5 (310)[001] symmetric tilt boundary of Ir (fcc)", "series": ["Solutes and the host's own atoms diffusing along the Σ5 (310)[001] symmetric tilt boundary of Ir (fcc), in which the moving element changes", "Diffusion of Th along grain boundaries of Ir (fcc), in which the boundary changes", "Diffusion of Th along the Σ5 (310)[001] symmetric tilt boundary of metals, in which the host changes"], "method": "Plane-wave PAW r²SCAN, at a cutoff of 570 eV, with no spin–orbit coupling, zero-point energy, tunnelling or entropy. The periodic cell has 176 sites and one defect, 9.8 Å from its images. Its size is fixed, as are the atoms at its second boundary, 13.8 Å away. The perfect crystal's cell has 108 sites, and meshes that are about as dense. A learned potential proposed the defect's forms and the hops between them, some of several atoms at once, within about 4.5 Å of the boundary. An optimiser of ours then relaxed on r²SCAN's forces the forms that might be lowest, and the forms and saddles of the lowest routes, aiming at 0.03 eV/Å, on 4 k-points and with a Gaussian smearing of 0.25 eV. Those runs had no spin. It passed by those of the host's hops that the potential, corrected by the case's DFT results, put about 0.3 eV or more under their route's top. Hops in which atoms pass from site to site in a ring round the cell were left out. Each relaxed hop was traced from end to end, in steps that move no atom by more than about 1 Å, so a short one may have no points but its ends and its top. No frequencies were calculated. Each energy is a single point on 23 k-points, with a search for lower electronic states, extrapolated from a smearing of 0.15 eV. There the program solves a few k-points and interpolates to the rest, and the search's trials take a coarser mesh. The other methods are such single points on r²SCAN's deciding structures, on 23 k-points, scaled to their own volume of Ir: PBEsol (330 eV, lengths × 0.9959) and RPBE (330 eV, lengths × 1.011). Lengths, charges and moments are r²SCAN's. A route is a chain of hops that carries Th on without end, at least partly along the named direction, and its migration barrier is its highest point over that defect's lowest form. A guest and its vacancy or extra atom travel together, within about half the cell's width, so routes on which they part are left out. Each activation energy counts from the lowest state in its own cell, so where the boundary binds the mover it can have a higher one than the crystal and still carry more. An activation energy adds the cost of forming that defect from the lowest state of Th in the same cell, with the host's atoms taken from or given to the perfect crystal.", "known_errors": "In random cases without a gap, a second search, twice as hard and on another potential, changed the easiest direction's value by 0.03 eV on average (2% of the mean value), and by over 0.1 eV in 4 of 32, and the other direction's by 0.02 eV on average (1% of the mean value), and by over 0.1 eV in 3 of 32. In tests, mostly of metals' grain boundaries, a new search in a cell of about twice the area changed the easiest direction's value by 0.15 eV on average (8% of the mean value), and by over 0.1 eV in 7 of 12, and the other direction's by 0.13 eV on average (6% of the mean value), and by over 0.1 eV in 3 of 11. One ordered boundary or interface at 0 K isn't a real one, which is more disordered and has many routes.", "lab_check": "This sort missed its lab check, of activation energies in metals. Differences between guests in one metal were off by 0.41 eV, or 148% of their measured size. Differences between metals' self-diffusion were off by 0.50 eV, or 54% of their measured size. Most guests' measurements are of the triple product, which includes segregation, and were compared with the route's top over the guest in the perfect crystal. The median of three of our higher-energy boundaries stood for a polycrystal. Each was taken in its easiest direction, though a real polycrystal needs the harder ones too.", "clean_boundary": {"method": "r²SCAN", "crystal": "fcc", "sigma": 5, "disorientation_deg": 36.87, "energy_J_m2": 1.66, "excess_volume_A": 0.41, "work_of_separation_J_m2": 5.01, "roomiest_hole_radius_A": 2.13, "roomiest_hole_radius_in_the_bulk_A": 1.92, "repeat_in_coincidence_cells": 1, "found_by": "A search of 1,660 trials on interatomic potentials, ranked by the learned PET-MAD, varied the grains' slide, the boundary's number of atoms and its repeat, at the crystal's composition. r²SCAN relaxed the lowest candidates, and this is the lowest of those that ended soundly, or the simplest that ties with it."}, "in_the_perfect_crystal": [{"defect": "Th on a site", "searched": {"PET-MAD": {"starts": 5, "forms": 1}, "r²SCAN": {"forms": 1}}, "forms": [{"form": "A", "Th": {"neighbours_A": {"Ir": [2.81, 2.81, 2.81, 2.81, 2.81, 2.81, 2.81, 2.81, 2.81, 2.81, 2.81, 2.81]}, "next_atom_beyond_those_A": 3.84, "Voronoi_volume_A3": 15.7, "from_the_nearest_Ir_site_A": 0.0, "Bader_charge_e": 1.69}, "over_the_lowest_form_eV": {"r²SCAN": 0.0}}], "lowest_form_over_the_lowest_state_of_Th_here_eV": {"r²SCAN": 0.0, "PBEsol": 0.0, "RPBE": 0.0}}, {"defect": "Th in place of Ir, with one Ir vacancy", "searched": {"PET-MAD": {"starts": 20, "forms": 4, "paths": 8}, "r²SCAN": {"forms": 2, "paths": 2}}, "forms": [{"form": "A", "Th": {"neighbours_A": {"Ir": [2.68, 2.68, 2.69, 2.69, 2.84, 2.85, 3.01, 3.01, 3.01, 3.01, 3.19, 3.48, 3.48]}, "next_atom_beyond_those_A": 3.87, "Voronoi_volume_A3": 18.1, "from_the_nearest_Ir_site_A": 0.49, "Bader_charge_e": 1.76}, "emptiest_Ir_site_before_it_was_emptied": {"neighbours_A": {"Ir": [2.72, 2.72, 2.72, 2.72, 2.72, 2.72, 2.72, 2.72, 2.72, 2.72, 2.72, 2.72]}, "next_atom_beyond_those_A": 3.84, "Voronoi_volume_A3": 14.2}, "nearest_atom_to_that_site_now_A": 2.23, "Th_to_that_A": 2.23, "over_the_lowest_form_eV": {"r²SCAN": 0.0}}, {"form": "B", "Th": {"neighbours_A": {"Ir": [2.81, 2.81, 2.81, 2.81, 2.81, 2.82, 2.82, 2.82, 2.82, 2.82, 2.83, 2.83]}, "next_atom_beyond_those_A": 3.82, "Voronoi_volume_A3": 15.8, "from_the_nearest_Ir_site_A": 0.03, "Bader_charge_e": 1.68}, "emptiest_Ir_site_before_it_was_emptied": {"neighbours_A": {"Ir": [2.72, 2.72, 2.72, 2.72, 2.72, 2.72, 2.72, 2.72, 2.72, 2.72, 2.72, 2.72]}, "next_atom_beyond_those_A": 3.84, "Voronoi_volume_A3": 14.2}, "nearest_atom_to_that_site_now_A": 2.6, "Th_to_that_A": 4.68, "over_the_lowest_form_eV": {"r²SCAN": 1.18}}], "lowest_form_over_the_lowest_state_of_Th_here_eV": {"r²SCAN": 0.45, "PBEsol": 0.73, "RPBE": 0.51}, "main_hops": [{"hop": 1, "between_forms": ["A", "A"], "atoms_that_move_A": [["Th", 1.74]], "Th_at_the_top": {"neighbours_A": {"Ir": [2.58, 2.58, 2.58, 2.58]}, "next_atom_beyond_those_A": 3.07, "Voronoi_volume_A3": 19.2, "Bader_charge_e": 1.76}, "top_over_its_two_ends_eV": {"r²SCAN": [0.26, 0.26]}, "top_over_the_lowest_form_eV": {"r²SCAN": 0.26}}, {"hop": 2, "between_forms": ["A", "B"], "atoms_that_move_A": [["Ir", 2.57]], "Ir_at_the_top": {"neighbours_A": {"Ir": [2.47, 2.48, 2.52, 2.53, 2.87, 2.9, 2.99, 3.06], "Th": [3.1]}, "next_atom_beyond_those_A": 3.52, "Voronoi_volume_A3": 17.7, "Bader_charge_e": -0.05}, "top_over_its_two_ends_eV": {"r²SCAN": [2.54, 1.36]}, "top_over_the_lowest_form_eV": {"r²SCAN": 2.54}}], "lowest_route_in_any_direction": {"hops_in_a_repeat": 7, "repeat_A": 2.72, "highest_hop": 2, "migration_barrier_eV": {"r²SCAN": 2.54, "PBEsol": 2.65, "RPBE": 2.35}}}, {"defect": "Th as an interstitial, or on a site beside an interstitial Ir atom", "not_calculated": "The learned potential put this defect's forms, and any routes that it found, over 1 eV above another's."}], "at_the_boundary": [{"defect": "Th on a site", "searched": {"PET-MAD": {"starts": 23, "forms": 7}, "r²SCAN": {"forms": 1}}, "forms": [{"form": "A", "Th": {"height_A": 0.62, "neighbours_A": {"Ir": [2.84, 2.84, 2.86, 2.87, 2.99, 3.03, 3.03, 3.06, 3.06, 3.08, 3.21, 3.22, 3.22, 3.29]}, "next_atom_beyond_those_A": 3.74, "Voronoi_volume_A3": 19.0, "from_the_nearest_Ir_site_A": 0.51, "Bader_charge_e": 1.91}, "over_the_lowest_form_eV": {"r²SCAN": 0.0}}], "lowest_form_over_the_lowest_state_of_Th_here_eV": {"r²SCAN": 0.0, "PBEsol": 0.0, "RPBE": 0.0}}, {"defect": "Th in place of Ir, with one Ir vacancy", "searched": {"PET-MAD": {"starts": 169, "forms": 136, "paths": 271}, "r²SCAN": {"forms": 7, "paths": 3, "further_tops_looked_at": 4}}, "forms": [{"form": "A", "Th": {"height_A": 0.6, "neighbours_A": {"Ir": [2.79, 2.84, 2.88, 3.01, 3.14, 3.16, 3.24, 3.41, 3.42, 3.46]}, "next_atom_beyond_those_A": 3.53, "Voronoi_volume_A3": 22.4, "from_the_nearest_Ir_site_A": 1.26, "Bader_charge_e": 1.97}, "emptiest_Ir_site_before_it_was_emptied": {"height_A": 0.59, "neighbours_A": {"Ir": [2.5, 2.63, 2.63, 2.64, 2.66, 2.77, 2.77, 2.78, 2.78]}, "next_atom_beyond_those_A": 3.26, "Voronoi_volume_A3": 15.4}, "nearest_atom_to_that_site_now_A": 1.26, "Th_to_that_A": 1.26, "host_atoms_well_off_their_sites": 1, "over_the_lowest_form_eV": {"r²SCAN": 0.0}}, {"form": "B", "Th": {"height_A": 0.75, "neighbours_A": {"Ir": [2.8, 2.95, 2.95, 3.07, 3.18, 3.18, 3.27, 3.27, 3.38, 3.38, 3.53]}, "next_atom_beyond_those_A": 3.61, "Voronoi_volume_A3": 22.9, "from_the_nearest_Ir_site_A": 1.12, "Bader_charge_e": 1.99}, "emptiest_Ir_site_before_it_was_emptied": {"height_A": 0.59, "neighbours_A": {"Ir": [2.5, 2.63, 2.63, 2.64, 2.66, 2.77, 2.77, 2.78, 2.78]}, "next_atom_beyond_those_A": 3.26, "Voronoi_volume_A3": 15.4}, "nearest_atom_to_that_site_now_A": 1.38, "Th_to_that_A": 1.38, "host_atoms_well_off_their_sites": 2, "over_the_lowest_form_eV": {"r²SCAN": 0.04}}, {"form": "C", "Th": {"height_A": 0.61, "neighbours_A": {"Ir": [2.8, 2.85, 2.86, 2.95, 3.0, 3.04, 3.06, 3.11, 3.14, 3.17, 3.26, 3.28, 3.3]}, "next_atom_beyond_those_A": 3.66, "Voronoi_volume_A3": 20.5, "from_the_nearest_Ir_site_A": 0.65, "Bader_charge_e": 1.92}, "emptiest_Ir_site_before_it_was_emptied": {"height_A": 0.59, "neighbours_A": {"Ir": [2.5, 2.63, 2.63, 2.64, 2.66, 2.77, 2.77, 2.78, 2.78]}, "next_atom_beyond_those_A": 3.26, "Voronoi_volume_A3": 15.4}, "nearest_atom_to_that_site_now_A": 2.31, "Th_to_that_A": 2.31, "over_the_lowest_form_eV": {"r²SCAN": 0.79}}, {"form": "D", "Th": {"height_A": 0.6, "neighbours_A": {"Ir": [2.83, 2.83, 2.87, 2.87, 3.0, 3.03, 3.03, 3.06, 3.06, 3.07, 3.21, 3.21, 3.21, 3.31]}, "next_atom_beyond_those_A": 3.85, "Voronoi_volume_A3": 19.2, "from_the_nearest_Ir_site_A": 0.52, "Bader_charge_e": 1.9}, "emptiest_Ir_site_before_it_was_emptied": {"height_A": 1.09, "neighbours_A": {"Ir": [2.72, 2.72, 2.72, 2.74, 2.74, 2.74, 2.77, 2.77, 2.78, 2.78]}, "next_atom_beyond_those_A": 3.46, "Voronoi_volume_A3": 16.6}, "nearest_atom_to_that_site_now_A": 2.64, "Th_to_that_A": 3.62, "over_the_lowest_form_eV": {"r²SCAN": 0.98}}, {"form": "E", "Th": {"height_A": 0.57, "neighbours_A": {"Ir": [2.84, 2.84, 2.84, 2.85, 2.94, 3.05, 3.07, 3.07, 3.09, 3.09, 3.18, 3.19, 3.28]}, "next_atom_beyond_those_A": 3.77, "Voronoi_volume_A3": 19.6, "from_the_nearest_Ir_site_A": 0.58, "Bader_charge_e": 1.89}, "emptiest_Ir_site_before_it_was_emptied": {"height_A": 1.09, "neighbours_A": {"Ir": [2.72, 2.72, 2.72, 2.74, 2.74, 2.74, 2.77, 2.77, 2.78, 2.78]}, "next_atom_beyond_those_A": 3.46, "Voronoi_volume_A3": 16.6}, "nearest_atom_to_that_site_now_A": 2.66, "Th_to_that_A": 3.24, "over_the_lowest_form_eV": {"r²SCAN": 1.0}}, {"form": "F", "Th": {"height_A": 0.52, "neighbours_A": {"Ir": [2.6, 2.66, 2.73, 2.79, 2.97, 3.07, 3.08, 3.2, 3.26, 3.27]}, "next_atom_beyond_those_A": 3.62, "Voronoi_volume_A3": 19.9, "from_the_nearest_Ir_site_A": 0.92, "Bader_charge_e": 1.77}, "emptiest_Ir_site_before_it_was_emptied": {"height_A": 1.81, "neighbours_A": {"Ir": [2.5, 2.64, 2.65, 2.65, 2.67, 2.68, 2.71, 2.71, 2.74, 2.74]}, "next_atom_beyond_those_A": 3.69, "Voronoi_volume_A3": 14.9}, "nearest_atom_to_that_site_now_A": 1.68, "Th_to_that_A": 3.5, "host_atoms_well_off_their_sites": 1, "over_the_lowest_form_eV": {"r²SCAN": 3.33}}], "lowest_form_over_the_lowest_state_of_Th_here_eV": {"r²SCAN": 0.63, "PBEsol": 0.8, "RPBE": 0.66}, "main_hops": [{"hop": 1, "between_forms": ["D", "E"], "atoms_that_move_A": [["Th", 3.18]], "Th_at_the_top": {"height_A": 0.14, "neighbours_A": {"Ir": [2.55, 2.55, 2.73, 2.73, 2.83]}, "next_atom_beyond_those_A": 3.14, "Voronoi_volume_A3": 22.3, "Bader_charge_e": 1.8}, "top_over_its_two_ends_eV": {"r²SCAN": [2.12, 2.1]}, "top_over_the_lowest_form_eV": {"r²SCAN": 3.1}}, {"hop": 2, "between_forms": ["F", "F"], "atoms_that_move_A": [["Ir", 1.56], ["Ir", 1.56], ["Th", 1.45]], "Th_at_the_top": {"height_A": 0.47, "neighbours_A": {"Ir": [2.56, 2.81, 2.82, 2.84, 2.86, 2.88, 2.91, 2.92, 2.93, 3.22, 3.24]}, "next_atom_beyond_those_A": 3.75, "Voronoi_volume_A3": 17.9, "Bader_charge_e": 1.7}, "top_over_its_two_ends_eV": {"r²SCAN": [0.03, 0.03]}, "top_over_the_lowest_form_eV": {"r²SCAN": 3.35}}, {"hop": 3, "between_forms": ["C", "F"], "atoms_that_move_A": [["Ir", 1.75], ["Th", 1.4]], "Th_at_the_top": {"height_A": 0.49, "neighbours_A": {"Ir": [2.61, 2.65, 2.74, 2.78, 2.92, 3.08, 3.11, 3.15]}, "next_atom_beyond_those_A": 3.34, "Voronoi_volume_A3": 20.2, "Bader_charge_e": 1.79}, "top_over_its_two_ends_eV": {"r²SCAN": [2.6, 0.07]}, "top_over_the_lowest_form_eV": {"r²SCAN": 3.39}}], "lowest_route_along_[001]": {"hops_in_a_repeat": 5, "repeat_A": {"[001]": 3.84, "[1-30]": 0.0}, "highest_hop": 3, "migration_barrier_eV": {"r²SCAN": 3.39, "PBEsol": 3.47, "RPBE": 3.12}}, "lowest_route_along_[1-30]": {"hops_in_a_repeat": 10, "repeat_A": {"[001]": 0.0, "[1-30]": 6.08}, "highest_hop": 1, "migration_barrier_eV": {"r²SCAN": 3.1, "PBEsol": 3.36, "RPBE": 2.9}}}, {"defect": "Th as an interstitial, or on a site beside an interstitial Ir atom", "searched": {"PET-MAD": {"starts": 144, "forms": 101, "paths": 951}, "r²SCAN": {"forms": 16, "paths": 7, "further_tops_looked_at": 9}}, "forms": [{"form": "A", "Th": {"height_A": 0.63, "neighbours_A": {"Ir": [2.84, 2.86, 2.87, 2.98, 3.0, 3.02, 3.03, 3.07, 3.11, 3.12, 3.18, 3.22, 3.26, 3.32]}, "next_atom_beyond_those_A": 3.74, "Voronoi_volume_A3": 19.4, "from_the_nearest_Ir_site_A": 0.51, "Bader_charge_e": 1.93}, "Ir_atom_farthest_off_a_site": {"height_A": 1.28, "neighbours_A": {"Ir": [2.49, 2.52, 2.53, 2.55, 2.65, 2.67, 2.67, 2.82, 2.99, 3.22]}, "next_atom_beyond_those_A": 3.59, "Voronoi_volume_A3": 15.2, "from_the_nearest_Ir_site_A": 1.47}, "Th_to_that_A": 4.53, "host_atoms_well_off_their_sites": 4, "over_the_lowest_form_eV": {"r²SCAN": 0.0}}, {"form": "B", "Th": {"height_A": 0.57, "neighbours_A": {"Ir": [2.68, 2.83, 2.83, 2.87, 2.87, 2.9, 3.01, 3.01, 3.02, 3.02, 3.26, 3.33]}, "next_atom_beyond_those_A": 3.66, "Voronoi_volume_A3": 18.4, "from_the_nearest_Ir_site_A": 0.16, "Bader_charge_e": 1.79}, "Ir_atom_farthest_off_a_site": {"height_A": 1.25, "neighbours_A": {"Ir": [2.52, 2.52, 2.56, 2.62, 2.68, 2.71, 2.79, 2.96, 3.17], "Th": [3.02]}, "next_atom_beyond_those_A": 3.59, "Voronoi_volume_A3": 15.9, "from_the_nearest_Ir_site_A": 1.5}, "Th_to_that_A": 3.02, "host_atoms_well_off_their_sites": 4, "over_the_lowest_form_eV": {"r²SCAN": 1.5}}, {"form": "C", "Th": {"height_A": 0.56, "neighbours_A": {"Ir": [2.73, 2.82, 2.86, 2.89, 2.91, 2.92, 2.98, 3.19, 3.3, 3.36, 3.39, 3.39, 3.39]}, "next_atom_beyond_those_A": 3.59, "Voronoi_volume_A3": 20.6, "from_the_nearest_Ir_site_A": 1.09, "Bader_charge_e": 1.92}, "Ir_atom_farthest_off_a_site": {"height_A": 0.99, "neighbours_A": {"Ir": [2.5, 2.58, 2.6, 2.6, 2.61, 2.66, 2.68, 2.71, 2.73], "Th": [2.82]}, "next_atom_beyond_those_A": 3.65, "Voronoi_volume_A3": 14.3, "from_the_nearest_Ir_site_A": 1.91}, "Th_to_that_A": 2.82, "host_atoms_well_off_their_sites": 6, "over_the_lowest_form_eV": {"r²SCAN": 2.44}}, {"form": "D", "Th": {"height_A": 0.17, "neighbours_A": {"Ir": [2.63, 2.8, 2.8, 2.85, 2.9, 2.92, 2.97, 3.25, 3.29, 3.31, 3.33, 3.33, 3.41, 3.44]}, "next_atom_beyond_those_A": 4.2, "Voronoi_volume_A3": 19.9, "from_the_nearest_Ir_site_A": 0.74, "Bader_charge_e": 1.86}, "Ir_atom_farthest_off_a_site": {"height_A": 1.26, "neighbours_A": {"Ir": [2.51, 2.53, 2.6, 2.62, 2.64, 2.66, 2.74, 2.82, 2.92]}, "next_atom_beyond_those_A": 3.33, "Voronoi_volume_A3": 15.7, "from_the_nearest_Ir_site_A": 1.54}, "Th_to_that_A": 3.33, "host_atoms_well_off_their_sites": 7, "over_the_lowest_form_eV": {"r²SCAN": 3.16}}, {"form": "E", "Th": {"height_A": 0.37, "neighbours_A": {"Ir": [2.62, 2.83, 2.84, 2.89, 2.89, 2.91, 2.95, 3.0, 3.04, 3.05, 3.08, 3.15]}, "next_atom_beyond_those_A": 3.47, "Voronoi_volume_A3": 18.0, "from_the_nearest_Ir_site_A": 0.28, "Bader_charge_e": 1.79}, "Ir_atom_farthest_off_a_site": {"height_A": 1.22, "neighbours_A": {"Ir": [2.5, 2.53, 2.55, 2.59, 2.6, 2.69, 2.71, 2.81, 2.83, 3.12]}, "next_atom_beyond_those_A": 3.64, "Voronoi_volume_A3": 15.0, "from_the_nearest_Ir_site_A": 1.53}, "Th_to_that_A": 5.51, "host_atoms_well_off_their_sites": 7, "over_the_lowest_form_eV": {"r²SCAN": 3.24}}], "lowest_form_over_the_lowest_state_of_Th_here_eV": {"r²SCAN": 1.21, "PBEsol": 1.29, "RPBE": 1.11}, "main_hops": [{"hop": 1, "between_forms": ["C", "B"], "atoms_that_move_A": [["Th", 1.93], ["Ir", 1.83], ["Ir", 1.22], ["Ir", 0.96], ["Ir", 0.83]], "Th_at_the_top": {"height_A": 0.58, "neighbours_A": {"Ir": [2.67, 2.73, 2.75, 2.87, 2.94, 3.0, 3.05, 3.17, 3.21]}, "next_atom_beyond_those_A": 3.39, "Voronoi_volume_A3": 20.3, "Bader_charge_e": 1.85}, "top_over_its_two_ends_eV": {"r²SCAN": [0.88, 1.82]}, "top_over_the_lowest_form_eV": {"r²SCAN": 3.32}}, {"hop": 2, "between_forms": ["D", "E"], "atoms_that_move_A": [["Ir", 1.7]], "Ir_at_the_top": {"height_A": 1.37, "neighbours_A": {"Ir": [2.51, 2.53, 2.54, 2.73, 2.78, 2.82], "Th": [2.89]}, "next_atom_beyond_those_A": 3.19, "Voronoi_volume_A3": 18.0, "Bader_charge_e": -0.16}, "top_over_its_two_ends_eV": {"r²SCAN": [0.43, 0.35]}, "top_over_the_lowest_form_eV": {"r²SCAN": 3.59}}], "lowest_route_along_[001]": {"highest_hop": 1, "migration_barrier_eV": {"r²SCAN": 3.32, "PBEsol": 3.48, "RPBE": 3.08}}, "lowest_route_along_[1-30]": {"highest_hop": 2, "migration_barrier_eV": {"r²SCAN": 3.59, "PBEsol": 3.72, "RPBE": 3.32}}}], "result": {"in the perfect crystal": {"carried_in_r²SCAN_by": "Th in place of Ir, with one Ir vacancy", "activation_energy_eV": {"r²SCAN": 3.0, "PBEsol": 3.38, "RPBE": 2.86}}, "along [001]": {"carried_in_r²SCAN_by": "Th in place of Ir, with one Ir vacancy", "activation_energy_eV": {"r²SCAN": 4.02, "PBEsol": 4.27, "RPBE": 3.77}}, "along [1-30]": {"carried_in_r²SCAN_by": "Th in place of Ir, with one Ir vacancy", "activation_energy_eV": {"r²SCAN": 3.73, "PBEsol": 4.16, "RPBE": 3.55}}, "segregation_energy_eV_negative_if_bound": {"r²SCAN": -3.96, "PBEsol": -3.9, "RPBE": -3.61}, "easiest_top_over_the_lowest_state_in_the_perfect_crystal_eV": {"r²SCAN": -0.23, "PBEsol": 0.26, "RPBE": -0.06}, "easiest_direction_less_the_perfect_crystal_eV": {"r²SCAN": 0.73, "PBEsol": 0.78, "RPBE": 0.69}, "agreement": "The methods agree on the sign. In r²SCAN, PBEsol and RPBE the activation energy is higher along the boundary. They span 0.09 eV, or 12% of the largest.", "with_the_segregation_energy_counted": {"about": "That difference plus the segregation energy is the change in the activation energy of the flux of Th, while it's dilute and in equilibrium with the perfect crystal. A strongly bound one soon fills its sites, and then gains less.", "easiest_direction_less_the_perfect_crystal_eV": {"r²SCAN": -3.23, "PBEsol": -3.12, "RPBE": -2.92}, "agreement": "The methods agree on the sign. In r²SCAN, PBEsol and RPBE that flux has a lower activation energy along the boundary. They span 0.31 eV, or 10% of the largest."}, "log10_rates": {"about": "The common logarithm of (kT/h) exp(−E/kT), per second, with that activation energy as E. The prefactor is assumed, and entropies and correlation are left out, so it may be off by a few powers of ten.", "at_100_C": {"easiest direction": {"r²SCAN": -37.5, "PBEsol": -43.3, "RPBE": -35.1, "spread": 8.2}, "perfect crystal": {"r²SCAN": -27.6, "PBEsol": -32.8, "RPBE": -25.7, "spread": 7.1}}, "at_400_C": {"easiest direction": {"r²SCAN": -14.8, "PBEsol": -18.0, "RPBE": -13.4, "spread": 4.6}, "perfect crystal": {"r²SCAN": -9.3, "PBEsol": -12.2, "RPBE": -8.3, "spread": 3.9}}}}, "structures": {"of": "Th in place of Ir, with one Ir vacancy, at the boundary, relaxed in r²SCAN", "cell_A": [[7.69, 6.0794, 0.0], [-7.69, 6.0794, 0.0], [0.0, 0.0, 27.5599]], "boundary_at_z_A": 13.78, "symbols": "Ir Ir Ir Ir Ir Ir Ir Ir Ir Ir Ir Ir Ir Ir Ir Ir Ir Ir Ir Ir Ir Ir Ir Ir Ir Ir Ir Ir Ir Ir Ir Ir Ir Ir Ir Ir Ir Ir Ir Ir Ir Ir Ir Ir Ir Ir Ir Ir Ir Ir Ir Ir Ir Ir Ir Ir Ir Ir Ir Ir Ir Ir Ir Ir Ir Ir Ir Ir Ir Ir Ir Ir Ir Ir Ir Ir Ir Ir Ir Ir Ir Ir Ir Ir Ir Ir Ir Ir Ir Ir Ir Ir Ir Ir Ir Ir Ir Ir Ir Ir Ir Ir Ir Ir Ir Ir Ir Ir Ir Ir Ir Ir Ir Ir Ir Ir Ir Ir Ir Ir Ir Ir Ir Ir Ir Ir Ir Ir Ir Ir Ir Ir Ir Ir Ir Ir Ir Ir Ir Ir Ir Ir Ir Ir Ir Ir Ir Ir Ir Ir Ir Ir Ir Ir Ir Ir Ir Ir Ir Ir Ir Ir Ir Ir Ir Ir Ir Ir Ir Ir Ir Ir Ir Ir Th", "lowest_form_A": [[-0.96, 8.61, 0.59], [-2.88, 6.67, 1.09], [-0.96, 10.94, 1.81], [-0.96, 7.9, 25.75], [-2.88, 9.71, 26.47], [-0.96, 11.64, 26.97], [2.88, 2.53, 0.59], [0.96, 0.59, 1.09], [2.88, 4.87, 1.81], [2.88, 1.83, 25.75], [0.96, 3.63, 26.47], [2.88, 5.57, 26.97], [2.88, 8.61, 0.59], [0.96, 6.67, 1.09], [2.88, 10.94, 1.81], [2.88, 7.9, 25.75], [0.96, 9.71, 26.47], [2.88, 11.64, 26.97], [6.73, 8.61, 0.59], [4.81, 6.67, 1.09], [6.73, 10.94, 1.81], [6.73, 7.9, 25.75], [4.81, 9.71, 26.47], [6.73, 11.64, 26.97], [-2.88, 9.09, 2.31], [-0.96, 7.29, 2.91], [-2.89, 11.52, 3.54], [-0.97, 9.7, 4.19], [-2.89, 7.88, 4.75], [-0.97, 12.12, 5.37], [-2.9, 10.3, 5.98], [-0.97, 8.46, 6.61], [-2.89, 6.66, 7.17], [-0.98, 10.9, 7.79], [-2.9, 9.08, 8.44], [-0.99, 7.25, 9.06], [-2.9, 11.48, 9.61], [-1.01, 9.68, 10.26], [-2.91, 7.85, 10.86], [-0.98, 6.05, 11.49], [-0.89, 7.86, 13.73], [-3.01, 6.46, 13.17], [-2.86, 7.38, 15.53], [-0.96, 11.7, 14.9], [-0.98, 9.23, 16.05], [-2.86, 10.98, 16.7], [-0.95, 6.76, 17.31], [-2.86, 8.57, 17.92], [-0.95, 10.37, 18.54], [-2.87, 6.13, 19.13], [-0.95, 7.94, 19.75], [-2.87, 9.77, 20.38], [-0.95, 11.58, 20.96], [-2.88, 7.32, 21.58], [-0.95, 9.14, 22.2], [-2.88, 10.97, 22.8], [-0.96, 6.7, 23.37], [-2.88, 8.5, 24.02], [-0.96, 10.35, 24.65], [-2.88, 12.14, 25.24], [0.96, 3.01, 2.32], [2.88, 1.21, 2.91], [0.96, 5.44, 3.54], [2.87, 3.62, 4.18], [0.95, 1.8, 4.76], [2.87, 6.05, 5.36], [0.95, 4.23, 5.98], [2.88, 2.38, 6.6], [0.96, 0.58, 7.18], [2.87, 4.81, 7.81], [0.95, 3.0, 8.4], [2.88, 1.17, 9.02], [0.95, 5.44, 9.6], [2.91, 3.61, 10.27], [0.94, 1.73, 10.81], [2.82, -0.09, 11.42], [0.98, 4.16, 11.91], [2.71, 2.25, 12.67], [0.91, 0.4, 13.2], [1.0, 3.61, 14.36], [2.92, 5.57, 14.92], [1.0, 1.28, 15.58], [2.94, 3.11, 16.04], [0.99, 4.91, 16.69], [2.91, 0.69, 17.3], [0.99, 2.5, 17.96], [2.9, 4.3, 18.52], [0.97, 0.04, 19.15], [2.9, 1.86, 19.74], [0.98, 3.7, 20.38], [2.89, 5.49, 20.95], [0.98, 1.25, 21.58], [2.89, 3.06, 22.2], [0.97, 4.89, 22.8], [2.89, 0.62, 23.37], [0.96, 2.43, 24.02], [2.89, 4.27, 24.65], [0.96, 6.07, 25.24], [0.96, 9.09, 2.32], [2.88, 7.29, 2.91], [0.96, 11.51, 3.54], [2.88, 9.7, 4.19], [0.95, 7.88, 4.76], [2.88, 12.13, 5.35], [0.95, 10.31, 5.97], [2.86, 8.47, 6.61], [0.95, 6.66, 7.18], [2.87, 10.9, 7.8], [0.94, 9.07, 8.41], [2.86, 7.24, 9.02], [0.91, 11.49, 9.57], [2.85, 9.67, 10.21], [0.92, 7.84, 10.89], [2.92, 6.05, 11.42], [0.9, 10.25, 11.94], [2.82, 8.5, 12.67], [1.11, 6.39, 13.18], [0.98, 9.75, 14.37], [2.9, 11.61, 14.91], [0.98, 7.37, 15.54], [2.89, 9.19, 16.1], [0.96, 11.0, 16.71], [2.89, 6.75, 17.32], [0.97, 8.57, 17.96], [2.9, 10.38, 18.54], [0.97, 6.12, 19.13], [2.88, 7.94, 19.75], [0.97, 9.78, 20.38], [2.9, 11.57, 20.95], [0.97, 7.32, 21.58], [2.89, 9.14, 22.2], [0.97, 10.96, 22.8], [2.89, 6.69, 23.37], [0.97, 8.5, 24.02], [2.89, 10.35, 24.65], [0.96, 12.14, 25.24], [4.81, 9.09, 2.32], [6.73, 7.29, 2.92], [4.8, 11.51, 3.54], [6.72, 9.7, 4.19], [4.8, 7.88, 4.78], [6.72, 12.13, 5.35], [4.8, 10.31, 5.97], [6.73, 8.46, 6.61], [4.78, 6.66, 7.2], [6.72, 10.9, 7.8], [4.79, 9.09, 8.4], [6.71, 7.24, 9.02], [4.8, 11.5, 9.6], [6.72, 9.69, 10.22], [4.79, 7.83, 10.83], [6.68, 6.04, 11.44], [4.77, 10.25, 11.93], [6.76, 8.5, 12.67], [4.8, 6.71, 13.19], [4.81, 9.67, 14.37], [6.74, 11.55, 14.87], [4.82, 7.34, 15.62], [6.76, 9.18, 16.1], [4.82, 10.98, 16.7], [6.75, 6.74, 17.34], [4.82, 8.59, 17.96], [6.75, 10.38, 18.53], [4.83, 6.13, 19.14], [6.76, 7.95, 19.75], [4.82, 9.78, 20.38], [6.74, 11.57, 20.95], [4.81, 7.33, 21.57], [6.74, 9.14, 22.2], [4.81, 10.97, 22.8], [6.74, 6.7, 23.37], [4.81, 8.5, 24.02], [6.73, 10.35, 24.64], [4.81, 12.14, 25.24], [-2.74, 10.0, 13.18]], "top_of_the_easiest_route_A": [[-0.96, 8.61, 0.59], [-2.88, 6.67, 1.09], [-0.96, 10.94, 1.81], [-0.96, 7.9, 25.75], [-2.88, 9.71, 26.47], [-0.96, 11.64, 26.97], [2.88, 2.53, 0.59], [0.96, 0.59, 1.09], [2.88, 4.87, 1.81], [2.88, 1.83, 25.75], [0.96, 3.63, 26.47], [2.88, 5.57, 26.97], [2.88, 8.61, 0.59], [0.96, 6.67, 1.09], [2.88, 10.94, 1.81], [2.88, 7.9, 25.75], [0.96, 9.71, 26.47], [2.88, 11.64, 26.97], [6.73, 8.61, 0.59], [4.81, 6.67, 1.09], [6.73, 10.94, 1.81], [6.73, 7.9, 25.75], [4.81, 9.71, 26.47], [6.73, 11.64, 26.97], [-2.88, 9.11, 2.31], [-0.96, 7.31, 2.91], [-2.89, 11.55, 3.53], [-0.96, 9.74, 4.18], [-2.88, 7.93, 4.74], [-0.96, 12.18, 5.36], [-2.89, 10.37, 5.96], [-0.96, 8.53, 6.6], [-2.88, 6.74, 7.16], [-0.96, 10.99, 7.77], [-2.88, 9.18, 8.42], [-0.96, 7.35, 9.04], [-2.88, 11.62, 9.57], [-0.96, 9.8, 10.26], [-2.84, 7.97, 10.87], [-0.97, 6.15, 11.44], [-3.04, 10.43, 11.93], [-2.9, 6.66, 13.19], [-3.34, 9.39, 14.35], [-2.87, 7.2, 15.64], [-0.96, 9.01, 16.29], [-2.89, 10.85, 16.69], [-0.96, 6.59, 17.36], [-2.9, 8.46, 17.99], [-0.96, 10.31, 18.56], [-2.89, 6.02, 19.17], [-0.96, 7.84, 19.78], [-2.89, 9.7, 20.41], [-0.96, 11.49, 20.99], [-2.88, 7.26, 21.6], [-0.96, 9.08, 22.22], [-2.88, 10.92, 22.82], [-0.96, 6.65, 23.38], [-2.88, 8.47, 24.03], [-0.96, 10.33, 24.66], [-2.88, 12.13, 25.25], [0.96, 3.03, 2.31], [2.89, 1.24, 2.9], [0.96, 5.47, 3.53], [2.88, 3.66, 4.17], [0.96, 1.85, 4.74], [2.88, 6.1, 5.34], [0.96, 4.29, 5.96], [2.89, 2.46, 6.58], [0.98, 0.67, 7.16], [2.88, 4.91, 7.77], [0.95, 3.09, 8.37], [2.9, 1.27, 8.99], [0.95, 5.54, 9.57], [2.83, 3.71, 10.16], [0.92, 1.85, 10.8], [2.93, 0.09, 11.4], [0.94, 4.31, 11.96], [2.84, 2.47, 12.52], [1.04, 0.64, 13.18], [0.96, 3.49, 14.36], [2.88, 5.47, 14.9], [0.96, 1.11, 15.6], [2.79, 2.96, 16.26], [0.94, 4.78, 16.72], [2.87, 0.54, 17.36], [0.92, 2.35, 18.01], [2.87, 4.2, 18.58], [0.95, -0.06, 19.17], [2.88, 1.76, 19.79], [0.97, 3.61, 20.4], [2.88, 5.42, 20.99], [0.96, 1.18, 21.61], [2.89, 3.0, 22.22], [0.96, 4.84, 22.82], [2.88, 0.57, 23.39], [0.96, 2.39, 24.03], [2.88, 4.25, 24.66], [0.96, 6.04, 25.25], [0.96, 9.11, 2.3], [2.88, 7.32, 2.9], [0.96, 11.55, 3.53], [2.88, 9.74, 4.17], [0.96, 7.93, 4.74], [2.89, 12.18, 5.34], [0.96, 10.37, 5.96], [2.87, 8.54, 6.58], [0.96, 6.74, 7.16], [2.88, 10.98, 7.77], [0.95, 9.18, 8.42], [2.87, 7.35, 8.99], [0.96, 11.62, 9.57], [2.93, 9.79, 10.16], [0.91, 7.97, 10.87], [2.83, 6.17, 11.4], [1.11, 10.43, 11.93], [2.92, 8.55, 12.52], [0.98, 6.65, 13.19], [1.41, 9.4, 14.35], [2.88, 11.55, 14.9], [0.94, 7.2, 15.64], [2.97, 9.04, 16.26], [0.96, 10.85, 16.7], [2.9, 6.62, 17.36], [0.97, 8.46, 18.0], [2.89, 10.28, 18.58], [0.96, 6.02, 19.17], [2.88, 7.84, 19.78], [0.96, 9.7, 20.41], [2.88, 11.5, 20.99], [0.96, 7.26, 21.6], [2.88, 9.08, 22.22], [0.96, 10.92, 22.82], [2.88, 6.65, 23.39], [0.96, 8.47, 24.03], [2.88, 10.33, 24.66], [0.96, 12.13, 25.25], [4.81, 9.11, 2.31], [6.73, 7.31, 2.91], [4.81, 11.55, 3.53], [6.73, 9.74, 4.18], [4.8, 7.93, 4.74], [6.73, 12.18, 5.35], [4.8, 10.37, 5.96], [6.73, 8.53, 6.57], [4.78, 6.75, 7.16], [6.73, 10.99, 7.78], [4.81, 9.17, 8.37], [6.73, 7.34, 8.96], [4.82, 11.62, 9.57], [6.73, 9.79, 10.21], [4.84, 7.93, 10.8], [6.72, 6.19, 11.49], [4.82, 10.39, 11.96], [6.72, 8.57, 12.67], [4.72, 6.71, 13.18], [4.81, 9.56, 14.36], [6.72, 11.52, 14.85], [4.8, 7.19, 15.6], [6.73, 9.04, 16.1], [4.82, 10.86, 16.72], [6.73, 6.62, 17.3], [4.84, 8.43, 18.01], [6.73, 10.26, 18.57], [4.81, 6.02, 19.17], [6.73, 7.84, 19.8], [4.8, 9.69, 20.4], [6.73, 11.49, 20.97], [4.8, 7.25, 21.61], [6.73, 9.07, 22.21], [4.81, 10.92, 22.82], [6.73, 6.66, 23.39], [4.8, 8.47, 24.03], [6.73, 10.32, 24.65], [4.81, 12.12, 25.25], [-0.97, 9.97, 13.64]]}, "run_times": ["search for forms and paths on the learned potential PET-MAD, 21 runs (107 to 177 atoms): 3 to 3,549 s each on 8 vCPUs (AMD EPYC, Intel Xeon).", "search for forms and paths on the learned potential PET-MAD, 2 runs (175 to 177 atoms): 3,515 to 8,638 s each on 16 vCPUs (Intel Xeon).", "r²SCAN relaxations of forms, paths and saddles in the DFT code, 39 runs (175 to 177 atoms): 268 to 5,536 s each on 16 vCPUs (AMD EPYC, AMD EPYC 9755, Intel Xeon, Intel Xeon 6975P-C, Intel Xeon Platinum 8259CL).", "r²SCAN single point, with a search for lower electronic states, in the DFT code, 17 runs (175 to 177 atoms): 66 to 84 s each on one H100.", "PBEsol stresses of the perfect crystal, for its lattice, in the DFT code (1 atoms): 5 s on 16 vCPUs (AMD EPYC).", "PBEsol single point, with a search for lower electronic states, in the DFT code, 9 runs (175 to 177 atoms): 31 to 36 s each on one H100.", "RPBE stresses of the perfect crystal, for its lattice, in the DFT code (1 atoms): 5 s on 16 vCPUs (AMD EPYC).", "RPBE single point, with a search for lower electronic states, in the DFT code, 9 runs (175 to 177 atoms): 32 to 42 s each on one H100.", "r²SCAN single point, with a search for lower electronic states, in the DFT code, 2 runs (108 to 176 atoms): 49 to 62 s each on one H200.", "PBEsol single point, with a search for lower electronic states, in the DFT code (176 atoms): 26 s on one H200.", "RPBE single point, with a search for lower electronic states, in the DFT code (176 atoms): 26 s on one H200.", "r²SCAN relaxations of forms, paths and saddles in the DFT code, 5 runs (107 to 108 atoms): 714 to 2,849 s each on 8 vCPUs (Intel Xeon).", "r²SCAN single point, with a search for lower electronic states, in the DFT code, 5 runs (107 to 108 atoms): 349 to 756 s each on 16 vCPUs (AMD EPYC, Intel Xeon, Intel Xeon 6975P-C).", "PBEsol single point, with a search for lower electronic states, in the DFT code, 4 runs (107 to 108 atoms): 213 to 287 s each on 8 vCPUs (AMD EPYC, AMD EPYC 9755).", "RPBE single point, with a search for lower electronic states, in the DFT code, 4 runs (107 to 108 atoms): 240 to 926 s each on 8 vCPUs (AMD EPYC, AMD EPYC 9755, Intel Xeon)."]}